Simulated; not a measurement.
{"reaction": "MoO2(acac)2 + H2O → MoO(acac)2(OH)2", "what": "Addition in the gas: the H–OH bond of H2O adds across Mo=O, with OH going to Mo.", "abbreviations": {"acac": "acetylacetonate, C5H7O2"}, "about": "One reaction of two uncharged molecules in the gas. The first is a precursor for atomic layer or chemical vapour deposition, a fragment of one or the product of its earlier exchanges, and the other a co-reactant, etchant, by-product or radical that it may meet. Such reactions run where doses overlap, and are only analogues of those on a surface. The reaction was listed by rule, so the same pair may react faster in another way, and its molecules may never have been made. Each is taken as a monomer, though some, such as BH3 and many of Al's, dimerise. Formulas show which atoms are joined, and no multiple bonds.", "method": {"program": "PySCF 2.15.1, in Gaussian basis sets with density fitting. Elements beyond Kr have scalar-relativistic core potentials, and lighter ones no relativity.", "search": "The learned potential OrbMol-v2 searched each molecule's shapes, conformers and spins. It sought the path from random guesses with the bonds half made, and by drawing the free molecules together, and followed each saddle down on both sides. Isomers of one complex are taken to interconvert freely.", "structures": "The lowest few forms of each molecule and the lowest path's saddles were relaxed in ωB97X-D3(BJ), in def2-TZVP with def2-SVP on C and H. So were that path's intermediates, and the reactants' complex and the deepest one where the potential binds them by over 34 kJ/mol, in one whole spin. That functional also gave the harmonic vibrations (by finite differences), the dipoles, the Mayer bond orders and the Hirshfeld charges, whose free atoms are spherical, spin-restricted Hartree–Fock ones.", "energies": "Single points on those structures in def2-TZVPD, with no counterpoise correction. ωB97M-V is the main method, and each molecule has the spin that is lowest in it. Open shells are unrestricted, and so is a singlet saddle, pair's complex or molecule with a partly filled d shell, where ωB97X-D3(BJ) finds that lower. Those states were tested for stability only in that functional, from which the others start. The d⁰ molecules of Cr, Ru and Os were tested too, unless a doubt says otherwise, but are taken as open shells only where all four functionals prefer that by 8 kJ/mol or more, since exact exchange favours it. Other singlet molecules are restricted and untested. r²SCAN has no exact exchange, and usually puts barriers too low. Spin–orbit coupling is left out, but for the levels of free O, OH and halogen atoms, which are from separate first-order PBE0 runs in our DFT code.", "thermal_terms": "Ideal gases at 1 bar, of rigid rotors with unscaled harmonic vibrations, each in one conformer. The entropy of modes under about 100 cm⁻¹ is damped by Grimme's formula. All the methods share these terms.", "rates": "Transition-state theory from the free reactants over each saddle, with Eckart's tunnelling. That is in series with their meeting, as hard spheres 5 Å across, and with the products' parting, by detailed balance with such a meeting (or for a single product, with its falling apart at kT/h). They're forward rates, in the limit of high pressure, with any complex in a steady state. An error of 10 kJ/mol changes one eightfold at 300 °C. The shared entropies' error can be tenfold too, and isn't in the spread."}, "known_errors": ["Against measurements on small molecules, ωB97M-V missed three of our five marks. Its reaction enthalpies are off by 7 kJ/mol on average (8%) in 27 cases with no transition metal, which passed, and by 20 (24%) in 14 with one, which missed. Its 16 rates of abstraction are off threefold on average, which passed. Its 12 other rates are off twentyfold, and their changes between like cases by 106%, which missed. The worst are its only two of transition metals: Ti(NMe2)4 with NH3 is ten million times too slow, for no known reason, and Fe(CO)4 with H2, which changes spin, 20,000 times too fast. Its 20 activation energies are off by 7 kJ/mol (42%), which missed. In that order CCSD(T), which lacks that Ti case, is off by 6%, 16%, elevenfold, eightfold and 21%. Four more cases have no calculated rate. Nearly all the rates are of silanes and germanes, and none is of Mo, W, Ru, Rh or Ir, nor of an exchange between centres, a silylation, an addition to an oxo or a transfer of O.", "In 47 random cases with a rate, most of them small, a separate search from other random starts gave one over ten times higher in 1 (2%), by 300,000 times, and over ten times lower in 2.", "DFT refines only the potential's lowest saddle for a stage, unless that fails. "], "molecules": {"MoO2(acac)2": {"spin": "singlet", "charges_e": ["Mo +0.93"], "dipole_D": 7.13, "symmetry_number": 2}, "H2O": {"spin": "singlet", "reacting_bonds": ["H–O 0.96 Å, order 1.00"], "dipole_D": 2.05, "symmetry_number": 2}, "MoO(acac)2(OH)2": {"search": "This form is from a further search, which started from a minimum that was met in seeking a path to it. It's 10 kJ/mol under the first search's in ωB97M-V, from which the path was sought.", "spin": "singlet", "reacting_bonds": ["Mo–O 1.94 Å, order 1.04", "H–O 0.97 Å, order 0.94"], "charges_e": ["Mo +0.96"], "dipole_D": 6.46, "symmetry_number": 1}}, "the_parted_bond_in_the_product": "H–O 1.91 Å, order 0.00", "paths": [{"whole_spin": "singlet", "tries": 184, "path": "The lowest found. A lower one may exist.", "stages": [{"saddle_between": "the reactants' complex and the product, by descents on the potential, whose saddle is like this one", "imaginary_mode_cm-1": "1344i", "enthalpy_over_the_free_reactants_at_298_K_kJ_mol": {"ωB97M-V": 110.8, "PW6B95-D3(BJ)": 112.3, "PBE0-D3(BJ)": 107.1, "r²SCAN-D4": 85.1, "range": "27.2 kJ/mol, 26% of their mean size", "signs": "agree"}, "entropy_at_298_K_J_mol_K": -163.9, "parting": ["H–O 1.22 Å, order 0.46"], "forming": ["Mo–O 2.18 Å, order 0.69", "H–O 1.19 Å, order 0.49"], "charge_on_the_first_reactants_atoms_e": 0.03, "structure_Å": "Mo 0.00 0.00 0.00; C 1.67 -1.26 -3.88; H 0.95 -0.78 -4.56; H 2.04 -2.19 -4.33; H 2.50 -0.55 -3.72; C 0.99 -1.50 -2.55; O 0.50 -0.46 -2.00; C 0.89 -2.78 -2.01; H 1.31 -3.64 -2.54; C 0.05 -2.99 -0.90; C -0.32 -4.37 -0.46; H 0.00 -4.51 0.59; H -1.42 -4.47 -0.47; H 0.12 -5.15 -1.09; O -0.48 -2.05 -0.23; C 2.30 3.22 -1.95; H 1.64 3.25 -2.83; H 1.99 4.04 -1.28; H 3.34 3.38 -2.26; C 2.10 1.91 -1.24; O 0.91 1.69 -0.87; C 3.20 1.05 -1.04; H 4.17 1.37 -1.42; C 3.12 -0.14 -0.31; C 4.35 -0.99 -0.09; H 4.15 -2.00 -0.47; H 4.52 -1.08 0.99; H 5.24 -0.57 -0.57; O 2.04 -0.59 0.20; O -1.46 0.64 -0.47; O -0.32 -0.60 1.65; O 0.41 1.50 1.54; H -0.13 2.29 1.45; H -0.07 0.49 2.04"}], "lowest_complexes_found": [{"what": "the reactants' complex", "enthalpy_over_the_free_reactants_at_298_K_kJ_mol": {"ωB97M-V": -29.6, "PW6B95-D3(BJ)": -28.1, "PBE0-D3(BJ)": -30.5, "r²SCAN-D4": -31.3, "range": "3.2 kJ/mol, 11% of their mean size", "signs": "agree"}, "entropy_at_298_K_J_mol_K": -125.5, "parting": ["H–O 0.97 Å, order 0.98"], "forming": ["Mo–O 4.04 Å, order 0.02", "H–O 3.04 Å, order 0.00"], "charge_on_the_first_reactants_atoms_e": 0.06}]}], "rates": {"°C": [100, 200, 300, 400], "log10_rate_constant_cm3_per_molecule_and_s": {"ωB97M-V": [-29.9, -26.7, -24.5, -22.9], "PW6B95-D3(BJ)": [-30.1, -26.8, -24.6, -23.0], "PBE0-D3(BJ)": [-29.4, -26.3, -24.1, -22.6], "r²SCAN-D4": [-26.3, -23.8, -22.1, -20.9], "range": [3.8, 3.0, 2.5, 2.1]}, "ωB97M-V_log10_chance_per_collision": [-20.6, -17.4, -15.3, -13.8], "ωB97M-V_limited_at_300_°C_by": "a saddle", "ωB97M-V_tunnelling_factor_at_the_highest_saddle": [3.8, 2.2, 1.7, 1.5]}, "doubts": ["A single product has to lose its energy in collisions, so at a reactor's low pressure the rate can be far lower, or the product may fall apart in another way."], "run_times": ["search over shapes, conformers and spins, with the learned potential OrbMol-v2, 2 runs (31 to 34 atoms): 189 to 315 s each on 16 vCPUs (AMD EPYC).", "ωB97X-D3(BJ) relaxations and vibrations, and single points in four functionals, in PySCF, 4 runs (31 to 34 atoms): 3,719 to 13,439 s each on 32 vCPUs (AMD EPYC, Intel Xeon).", "search over shapes, conformers and spins, with the learned potential OrbMol-v2 (3 atoms): 13 s on 4 vCPUs (Intel Xeon).", "ωB97X-D3(BJ) relaxations and vibrations, and single points in four functionals, in PySCF (3 atoms): 18 s on 4 vCPUs (AMD EPYC).", "search for a reaction's path, with the learned potential OrbMol-v2, 2 runs (34 atoms): 1,184 to 1,561 s each on 16 vCPUs (AMD EPYC, Intel Xeon).", "ωB97X-D3(BJ) saddle search and vibrations, and single points in four functionals, in PySCF (34 atoms): 6,110 s on 32 vCPUs (Intel Xeon).", "ωB97X-D3(BJ) relaxation of a complex, its vibrations, and single points in four functionals, in PySCF (34 atoms): 8,215 s on 32 vCPUs (Intel Xeon)."]}